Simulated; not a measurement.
{"subject": "Segregation of Pb to the Σ5 (210)[001] symmetric tilt boundary of Mo (bcc)", "series": ["Guests at the Σ5 (210)[001] symmetric tilt boundary of Mo (bcc), in which the guest changes", "Pb at the grain boundaries of Mo (bcc), in which the boundary changes", "Pb at the Σ5 (210)[001] symmetric tilt boundary of bcc metals, in which the host changes"], "method": "Plane-wave PAW r²SCAN, at a cutoff of 450 eV, with no spin–orbit coupling, zero-point energy or entropy. The periodic cell has 146 sites and one guest for every 0.89 nm² of the boundary, 7.0 Å from its images. Its size is fixed, and its second boundary, whose atoms are held, is 13.1 Å away. The learned potential PET-MAD proposed forms at the boundary from 38 starts. r²SCAN relaxed 7 of those forms, mostly the likeliest to be lowest. The perfect crystal, in a cell of 128 sites, was searched likewise. The starts had the guest both on sites and in holes, and an atom that it replaces goes to the perfect crystal. A guest beside a vacancy wasn't tried, and a large one may lie lower there. Relaxations ran to 0.015 eV/Å, looser than the program's default, on 4 k-points with a Gaussian smearing of 0.25 eV. Each energy is a single point on 24 k-points, at a smearing of 0.15 eV, with a search for lower electronic states, extrapolated to no smearing. In those the program solves a few k-points and interpolates to the rest, which isn't its default, and the search's trials take a coarser mesh. The other cells' meshes are about as dense. The other methods are such single points on r²SCAN's lowest structures, scaled to their own volume of Mo: PBEsol (300 eV, lengths × 0.9932) and RPBE (300 eV, lengths × 1.008). Neighbours are an element's atoms up to 1.25 times as far as its nearest. A segregation energy is a form's energy less that of the guest's lowest form in the perfect crystal, so a negative one means that the boundary binds it. Whether the guest would dissolve or precipitate isn't tested.", "known_errors": "In our tests on 14 cases in metals, twice the area moved the lowest segregation energy by 0.04 eV on average (6% of the mean size, and at most 0.20 eV), and the change in the work of separation by 0.05 eV on average (5% of the mean size, and at most 0.39 eV). Harder searches on other potentials found a form over 0.05 eV lower, in the bulk or at the boundary, in none of 40 random cases, and on the faces in 1 of 40.", "lab_check": "This sort missed its lab check, of segregation energies in metals. Differences between guests' enthalpies in one metal were off by 0.43 eV, or 139% of their measured size. The median of three of our higher-energy boundaries stood for a polycrystal. Ours is the lowest site's energy at 0 K, while a measurement is made hot, and averages over many sites.", "clean_boundary": {"method": "r²SCAN", "crystal": "bcc", "sigma": 5, "disorientation_deg": 36.87, "energy_J_m2": 2.16, "excess_volume_A": 0.24, "work_of_separation_J_m2": 4.6, "roomiest_hole_radius_A": 2.07, "roomiest_hole_radius_in_the_bulk_A": 1.76, "repeat_in_coincidence_cells": 4, "found_by": "A search of 8,089 trials on interatomic potentials, ranked by the learned PET-MAD, varied the grains' slide, the boundary's number of atoms and its repeat, at the crystal's composition. r²SCAN relaxed the lowest candidates, and this is the lowest of those that ended soundly, or the simplest that ties with it. Another form lies within 3% of its energy."}, "in_the_perfect_crystal": [{"form": "in place of Mo", "r²SCAN": {"site_without_the_guest": {"neighbours": "14 Mo at a mean 2.91 Å", "Voronoi_volume_A3": 15.6}, "guest_to_neighbours_A": {"Mo": [2.82, 2.82, 2.82, 2.82, 2.82, 2.82, 2.82, 2.82, 3.15, 3.15, 3.15, 3.15, 3.15, 3.15]}, "guest_Voronoi_volume_A3": 16.8, "largest_move_of_the_host_A": 0.09, "guest_Bader_charge_e": -0.39}}], "at_the_boundary": [{"form": "in place of Mo, 1.4 Å from the plane (the roomiest site)", "such_places_per_nm2": 2.25, "r²SCAN": {"site_without_the_guest": {"neighbours": "15 Mo at a mean 3.06 Å", "Voronoi_volume_A3": 18.1}, "guest_off_that_site_A": 0.32, "guest_to_neighbours_A": {"Mo": [2.9, 2.9, 2.93, 2.96, 3.0, 3.07, 3.13, 3.14, 3.15, 3.16, 3.17, 3.18, 3.18, 3.55, 3.56]}, "guest_Voronoi_volume_A3": 19.7, "largest_move_of_the_host_A": 0.18, "guest_Bader_charge_e": -0.35, "segregation_energy_eV": -1.49}}, {"form": "in place of Mo, 1.4 Å from the plane", "such_places_per_nm2": 2.25, "r²SCAN": {"site_without_the_guest": {"neighbours": "14 Mo at a mean 3.03 Å", "Voronoi_volume_A3": 17.8}, "guest_off_that_site_A": 0.35, "guest_to_neighbours_A": {"Mo": [2.9, 2.9, 2.94, 2.95, 3.02, 3.04, 3.14, 3.14, 3.15, 3.16, 3.17, 3.17, 3.18, 3.55, 3.56]}, "guest_Voronoi_volume_A3": 19.7, "largest_move_of_the_host_A": 0.57, "guest_Bader_charge_e": -0.35, "segregation_energy_eV": -1.45}}, {"form": "in place of Mo, 1.5 Å from the plane", "such_places_per_nm2": 2.25, "r²SCAN": {"site_without_the_guest": {"neighbours": "14 Mo at a mean 3.02 Å", "Voronoi_volume_A3": 17.6}, "guest_off_that_site_A": 0.39, "guest_to_neighbours_A": {"Mo": [2.89, 2.9, 2.92, 2.96, 2.98, 3.08, 3.12, 3.14, 3.15, 3.15, 3.17, 3.19, 3.19, 3.55, 3.57]}, "guest_Voronoi_volume_A3": 19.6, "largest_move_of_the_host_A": 0.83, "guest_Bader_charge_e": -0.35, "segregation_energy_eV": -1.42}}, {"form": "in place of Mo, 1.5 Å from the plane", "such_places_per_nm2": 2.25, "r²SCAN": {"site_without_the_guest": {"neighbours": "14 Mo at a mean 3.01 Å", "Voronoi_volume_A3": 17.5}, "guest_off_that_site_A": 0.43, "guest_to_neighbours_A": {"Mo": [2.9, 2.9, 2.94, 2.95, 3.01, 3.06, 3.13, 3.14, 3.16, 3.16, 3.17, 3.17, 3.18, 3.55, 3.58]}, "guest_Voronoi_volume_A3": 19.7, "largest_move_of_the_host_A": 1.26, "guest_Bader_charge_e": -0.35, "segregation_energy_eV": -1.4}}, {"form": "in place of Mo, on the plane", "such_places_per_nm2": 2.25, "r²SCAN": {"site_without_the_guest": {"neighbours": "9 Mo at a mean 2.75 Å", "Voronoi_volume_A3": 16.4}, "guest_to_neighbours_A": {"Mo": [2.69, 2.71, 2.72, 2.75, 2.84, 2.88, 2.88, 2.96, 3.12, 3.29]}, "guest_Voronoi_volume_A3": 18.0, "largest_move_of_the_host_A": 0.48, "guest_Bader_charge_e": -0.38, "segregation_energy_eV": -0.7}}, {"form": "in place of Mo, 0.3 Å from the plane", "such_places_per_nm2": 2.25, "r²SCAN": {"site_without_the_guest": {"neighbours": "9 Mo at a mean 2.73 Å", "Voronoi_volume_A3": 15.8}, "guest_to_neighbours_A": {"Mo": [2.68, 2.71, 2.72, 2.75, 2.83, 2.87, 2.88, 2.97, 3.1, 3.32]}, "guest_Voronoi_volume_A3": 18.0, "largest_move_of_the_host_A": 0.22, "guest_Bader_charge_e": -0.39, "segregation_energy_eV": -0.68}}, {"form": "in place of Mo, 2.5 Å from the plane (the tightest site)", "such_places_per_nm2": 2.25, "r²SCAN": {"site_without_the_guest": {"neighbours": "13 Mo at a mean 2.85 Å", "Voronoi_volume_A3": 15.2}, "guest_to_neighbours_A": {"Mo": [2.74, 2.84, 2.85, 2.86, 2.86, 2.88, 2.88, 3.04, 3.09, 3.15, 3.21, 3.25, 3.26]}, "guest_Voronoi_volume_A3": 18.1, "largest_move_of_the_host_A": 1.07, "guest_Bader_charge_e": -0.41, "segregation_energy_eV": -0.62}}], "lowest_form": {"segregation_energy_eV": {"r²SCAN": -1.49, "PBEsol": -1.4, "RPBE": -1.42}, "agreement": "The methods agree on the sign. In r²SCAN, PBEsol and RPBE the boundary binds the guest. They span 0.09 eV, or 6% of the largest."}, "cohesion": {"method": "The cell is parted at the weakest cut that was found for the clean boundary (others may be as weak) by 13 Å of vacuum, with a dipole correction, and relaxed. The change in the work of separation is the guest's energy on the faces less that in its lowest form at the boundary (Rice and Wang's measure), so a positive one strengthens it and a negative one embrittles it. This is ideal brittle parting, with no plasticity, and it matters only as far as the guest gathers there. r²SCAN relaxed 6 of the potential's forms on the faces. Some places that would also draw an added Mo atom out of the perfect crystal aren't counted for an added guest.", "lab_check": "This sort passed its lab check, of the sign of a guest's effect on cohesion in metals. Most of those measurements are loose, and the size of the change is unchecked.", "with_the_guest_in_its_lowest_form_on_or_just_under_either_face": {"form": "in place of Mo, 0.5 Å beyond the outermost plane of a face", "r²SCAN": {"site_without_the_guest": {"neighbours": "5 Mo at a mean 2.64 Å"}, "guest_off_that_site_A": 0.58, "guest_to_neighbours_A": {"Mo": [2.93, 2.97, 3.01, 3.05, 3.15, 3.2, 3.43]}, "largest_move_of_the_host_A": 0.1, "guest_Bader_charge_e": -0.26, "change_in_work_function_eV": 0.09, "segregation_energy_eV": -4.25}, "change_in_work_of_separation_eV_per_guest": {"r²SCAN": -2.75, "PBEsol": -2.76, "RPBE": -2.72}, "at_this_coverage": {"r²SCAN": {"J_m2": -0.5, "percent_of_the_clean_work": -10.8}}, "agreement": "The methods agree on the sign. In r²SCAN, PBEsol and RPBE it lowers the work of separation of the boundary. They span 0.04 eV, or 1% of the largest."}, "with_the_guest_left_where_that_cut_finds_it": {"form": "in place of Mo, 0.5 Å beneath the outermost plane of a face, though open to the vacuum", "r²SCAN": {"site_without_the_guest": {"neighbours": "10 Mo at a mean 2.86 Å"}, "guest_off_that_site_A": 0.78, "guest_to_neighbours_A": {"Mo": [2.91, 2.91, 2.94, 2.94, 3.18, 3.18, 3.32, 3.32, 3.62]}, "largest_move_of_the_host_A": 0.13, "guest_Bader_charge_e": -0.28, "change_in_work_function_eV": -0.09, "segregation_energy_eV": -3.43}, "change_in_work_of_separation_eV_per_guest": {"r²SCAN": -1.94, "PBEsol": -1.95, "RPBE": -1.94}, "at_this_coverage": {"r²SCAN": {"J_m2": -0.35, "percent_of_the_clean_work": -7.6}}, "agreement": "The methods agree on the sign. In r²SCAN, PBEsol and RPBE it lowers the work of this parting, which isn't the easiest. They span 0.01 eV, or 1% of the largest."}}, "structure": {"about": "The lowest form at the boundary, relaxed in r²SCAN, in Å, from the guest outwards. The boundary is normal to z.", "cell": [[12.603, 0.0, 0.0], [0.0, 7.045, 0.0], [0.0, 0.0, 26.192]], "atoms": "Pb 0.00 0.00 0.00; Mo 1.65 2.38 0.06; Mo -1.63 2.40 0.07; Mo -1.67 -2.04 -1.28; Mo 1.71 -2.03 -1.31; Mo 1.27 -2.39 1.29; Mo -1.39 -2.37 1.37; Mo -3.11 0.09 -0.38; Mo -0.01 2.29 2.16; Mo -1.58 0.81 -2.61; Mo 1.62 0.13 2.71; Mo 3.14 0.09 -0.41; Mo -1.65 0.14 2.72; Mo 1.61 0.81 -2.62; Mo 0.02 2.95 -1.98; Mo 0.02 -1.27 -3.33; Mo -0.02 -1.93 3.59; Mo 3.12 2.29 2.14; Mo -3.13 2.30 2.14; Mo 3.75 -2.33 1.02; Mo -3.86 -2.29 1.06; Mo -3.17 2.94 -1.99; Mo -3.13 -1.27 -3.36; Mo 3.20 2.94 -2.00; Mo 3.17 -1.28 -3.38; Mo -0.02 0.84 4.87; Mo 0.02 1.53 -4.75; Mo 3.10 -1.97 3.50; Mo -3.14 -1.96 3.53; Mo 4.76 2.25 0.03; Mo -4.75 2.27 0.04; Mo -4.73 -1.97 -1.38; Mo 4.76 -1.96 -1.39; Mo 1.54 2.96 4.18; Mo -1.57 2.97 4.19; Mo 4.75 0.04 2.50; Mo -4.78 0.05 2.51; Mo -4.72 0.81 -2.65; Mo 4.75 0.81 -2.66; Mo -1.56 -3.41 -4.06; Mo 1.60 -3.41 -4.07; Mo -1.56 -0.58 -5.45; Mo 1.60 -0.58 -5.46; Mo 3.13 0.82 4.81; Mo -3.17 0.83 4.82; Mo -3.13 1.53 -4.75; Mo 3.17 1.53 -4.76; Mo 1.56 -1.27 5.57; Mo -1.59 -1.26 5.58; Mo -6.28 0.13 -0.43; Mo 0.02 -2.68 -6.15; Mo 6.26 -2.35 0.77; Mo 4.70 2.95 4.12; Mo -4.73 2.95 4.13; Mo 6.30 2.32 2.10; Mo -4.71 -3.41 -4.10; Mo 4.74 -3.41 -4.12; Mo -0.02 -3.39 6.30; Mo -6.29 2.94 -2.02; Mo -6.29 -1.27 -3.39; Mo -4.71 -0.58 -5.49; Mo 1.56 1.54 6.95; Mo 4.74 -0.58 -5.51; Mo -1.60 1.54 6.96; Mo -1.56 2.26 -6.82; Mo 4.72 -1.26 5.50; Mo 1.59 2.25 -6.84; Mo -4.75 -1.26 5.52; Mo 6.29 -1.99 3.35; Mo -3.13 -2.69 -6.18; Mo 3.17 -2.69 -6.20; Mo 0.02 0.11 -7.55; Mo -0.02 -0.57 7.69; Mo 3.14 -3.40 6.25; Mo -3.17 -3.40 6.27; Mo 6.28 0.81 4.75; Mo -6.29 1.52 -4.80; Mo -3.14 0.12 -7.56; Mo 3.18 0.11 -7.59; Mo 3.13 -0.57 7.63; Mo -3.17 -0.57 7.66; Mo 4.71 1.54 6.91; Mo -4.75 1.55 6.92; Mo -4.71 2.25 -6.89; Mo -1.56 -1.97 -8.28; Mo 1.60 -1.97 -8.29; Mo 4.74 2.25 -6.91; Mo 1.56 -2.68 8.38; Mo -1.59 -2.68 8.39; Mo -6.28 -2.69 -6.21; Mo -0.02 2.26 9.09; Mo 0.01 2.95 -8.92; Mo 6.29 -3.40 6.20; Mo -1.55 0.81 -9.53; Mo 1.58 0.81 -9.56; Mo -4.71 -1.96 -8.32; Mo 4.75 -1.96 -8.35; Mo 3.13 2.26 9.02; Mo -3.17 2.26 9.05; Mo -6.29 0.11 -7.62; Mo 6.29 -0.57 7.60; Mo 1.55 0.12 9.77; Mo -1.59 0.12 9.79; Mo -3.11 2.95 -8.95; Mo 4.71 -2.67 8.33; Mo 3.16 2.95 -8.97; Mo -4.74 -2.67 8.34; Mo 0.04 -1.28 -10.50; Mo -0.02 -1.95 10.53; Mo -4.66 0.83 -9.65; Mo 4.71 0.12 9.72; Mo -4.74 0.12 9.74; Mo 4.73 0.84 -9.74; Mo -3.16 -1.25 -10.53; Mo 3.13 -1.96 10.47; Mo 3.20 -1.22 -10.58; Mo -3.17 -1.95 10.49; Mo 6.28 2.26 8.99; Mo -6.27 2.95 -8.98; Mo -1.55 -3.40 -10.96; Mo 1.56 -3.44 -10.97; Mo 1.58 2.95 11.15; Mo -1.60 2.95 11.16; Mo -0.12 1.19 -11.72; Mo -0.01 0.85 11.91; Mo 3.15 0.82 11.73; Mo -2.69 1.19 -11.88; Mo -3.22 0.83 11.81; Mo 2.36 1.10 -12.01; Mo 6.29 -1.96 10.44; Mo 6.30 -1.18 -10.60; Mo 4.72 2.95 11.10; Mo -4.68 -3.44 -10.98; Mo -4.76 2.96 11.12; Mo 4.73 -3.47 -11.00; Mo 1.53 -1.22 12.75; Mo -1.57 -1.18 12.78; Mo -5.19 1.19 -12.14; Mo 4.85 1.19 -12.30; Mo 6.28 0.81 11.70; Mo 0.00 -3.47 -13.02; Mo 4.69 -1.28 12.67; Mo -4.71 -1.25 12.71; Mo -3.19 -3.44 -13.04; Mo 3.17 -3.44 -13.05; Mo 6.28 -3.40 -13.06"}, "run_times": ["relaxations with the learned potential PET-MAD, which propose the guest's sites, 3 runs (128 to 146 atoms): 134 to 188 s each on 16 vCPUs (AMD EPYC, Intel Xeon).", "r²SCAN relaxation, 18 runs (128 to 146 atoms): 177 to 1,985 s each on 8 vCPUs (AMD EPYC, AMD EPYC 9755, Intel Xeon).", "r²SCAN single point, with a search for lower electronic states, in the DFT code, 2 runs (128 atoms): 340 to 1,172 s each on 16 vCPUs (AMD EPYC, Intel Xeon).", "PBEsol stresses of the perfect crystal, for its lattice, in the DFT code (1 atoms): 5 s on 16 vCPUs (AMD EPYC).", "PBEsol single point, with a search for lower electronic states, in the DFT code, 4 runs (128 to 146 atoms): 22 to 33 s each on one H100.", "PBEsol single point, with a search for lower electronic states, in the DFT code (128 atoms): 144 s on 16 vCPUs (AMD EPYC).", "RPBE stresses of the perfect crystal, for its lattice, in the DFT code (1 atoms): 4 s on 16 vCPUs (AMD EPYC).", "RPBE single point, with a search for lower electronic states, in the DFT code, 4 runs (128 to 146 atoms): 19 to 34 s each on one H100.", "RPBE single point, with a search for lower electronic states, in the DFT code (128 atoms): 100 s on 16 vCPUs (AMD EPYC).", "r²SCAN single point, with a search for lower electronic states, in the DFT code (146 atoms): 43 s on one H200.", "r²SCAN single point, with a search for lower electronic states, in the DFT code, 11 runs (146 atoms): 42 to 80 s each on one H100.", "PBEsol single point, with a search for lower electronic states, in the DFT code, 2 runs (146 atoms): 21 to 32 s each on one H200.", "RPBE single point, with a search for lower electronic states, in the DFT code, 2 runs (146 atoms): 25 to 26 s each on one H200.", "r²SCAN relaxation (146 atoms): 13 s on one H200.", "r²SCAN relaxation, 4 runs (146 to 147 atoms): 251 to 1,043 s each on 16 vCPUs (AMD EPYC).", "r²SCAN relaxation, 3 runs (146 atoms): 17 to 18 s each on one H100."]}